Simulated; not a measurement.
{"series": "A film of wurtzite Al₀.₆₇Sc₀.₃₃N (0001), 8 cation planes thick, at the polar bulk's lattice, between Si-ended NiSi₂(111) electrodes, polarised upwards, with one N vacancy", "what_changes": "the defect's depth, from the bottom", "about": "These values are gathered from the members' own records, and the series may have further members that aren't given here. A pair of members is compared in the methods that have both. The methods disagree on it if two put it in opposite orders, each by more than any stated margin, and it's otherwise too close to tell if one is within that margin. Signs are counted likewise. A percentage is null where the mean size is within the margin. Agreement between methods doesn't show that they're right.", "quantities": [{"quantity": "the energy to make the defect, in eV, against half of N₂", "methods_and_checks": ["Each is a shorted, periodic stack at 0 K, relaxed in r²SCAN+rVV10 in VASP from one domain, with interfaces that the learned potential PET-MAD proposed. The other methods are single points on that structure. The electrodes are strained onto the film, by amounts and in cells that can differ between members. An alloy is one ordered arrangement. A stack with an electrode of pure Fe, Co or Ni has collinear spin, and any other has no spin, even if it's magnetic. A defect can trade electrons with the electrodes, and a charged one is then a sheet of charge, which can cost more than a dilute one would. These energies have no measured values to be checked against. Faces of nearly the same energy can have very different barriers, and the search can miss a lower one. Between HfO₂, Hf₀.₅Zr₀.₅O₂ and ZrO₂ on one electrode, beyond the usual shift between those films, 30% of the barriers differed by over 0.25 eV (14% of their mean), and the worst by 2.5 eV, which can reverse the change on switching. So such a difference may come from the face that was found, and not from the film or electrode."], "members": [{"member": "in the outermost layer at the bottom face", "note": "There is one in 83 Å², and the emptied site is -0.6 Å above the bottom cation plane.", "r²SCAN+rVV10": 2.78, "PBEsol": 2.45, "LDA": 2.86, "RPBE": 1.99}, {"member": "in the outermost layer at the top face", "note": "There is one in 83 Å², and the emptied site is 16.9 Å above the bottom cation plane. It has doubts on a distorted electrode.", "r²SCAN+rVV10": 3.73, "PBEsol": 3.29, "LDA": 3.62, "RPBE": 3.06}], "agreement": {"margin": 0.05, "all methods": {"on_each_member's_sign": {"agree": 2, "disagree": 0}, "on_each_pair's_order": {"agree": 1, "disagree": 0}}, "PBEsol against r²SCAN+rVV10": {"on_each_member's_sign": {"agree": 2, "disagree": 0}, "on_each_pair's_order": {"agree": 1, "disagree": 0}, "mean_difference": -0.385, "mean_absolute_difference_as_percent_of_the_mean_size": 11.8, "mean_absolute_difference_in_changes_between_members_as_percent_of_their_mean_size": 11.6}, "LDA against r²SCAN+rVV10": {"on_each_member's_sign": {"agree": 2, "disagree": 0}, "on_each_pair's_order": {"agree": 1, "disagree": 0}, "mean_difference": -0.015, "mean_absolute_difference_as_percent_of_the_mean_size": 2.9, "mean_absolute_difference_in_changes_between_members_as_percent_of_their_mean_size": 20.0}, "RPBE against r²SCAN+rVV10": {"on_each_member's_sign": {"agree": 2, "disagree": 0}, "on_each_pair's_order": {"agree": 1, "disagree": 0}, "mean_difference": -0.73, "mean_absolute_difference_as_percent_of_the_mean_size": 22.4, "mean_absolute_difference_in_changes_between_members_as_percent_of_their_mean_size": 12.6}}}]}